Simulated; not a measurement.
{"material": "Fm-3m HfC(100) on F-43m BeTe(110)", "family": "metals on semiconductors and insulators", "design": {"substrate": "BeTe", "film": "HfC", "fit": 1}, "method": "One abrupt interface between two stoichiometric slabs in vacuum, at 0 K, with the film strained to the substrate. Indices are on the axes of each space group's standard setting. Each crystal was relaxed beforehand in r²SCAN+rVV10 in VASP. The learned potential PET-MAD ranked its faces and endings, and with D3 chose the arrangement, and but for magnetic metals and some other magnets set the film's thinning and inner displacements and each slab's far face, which DFT holds as they are. r²SCAN+rVV10 in our DFT code (PAW, 480 eV, dipole correction) relaxed up to 6 Å on each side of the interface, and the same atoms of each slab alone, for up to three pairs of endings. The values are those of the pair with the highest work of separation less the cost of its two cuts, which is the potential's less what the bare slabs gain in DFT. Band edges are those of the unstrained bulk crystals in HSE06, plus any spin–orbit shift from r²SCAN in VASP, lined up by the atoms' potentials in each slab's middle, and followed to the interface along any field there.", "check_against_measurements": {"summary": "The barriers were compared with published measurements on 249 pairs, whatever face was measured and with a pair's two barriers related by its measured gap, and were 0.45 eV off for electrons and 0.53 for holes (root mean square), with the largest misses on wide gaps. Their differences between two substrates under one metal beat predicting none, though for electrons only narrowly without the gaps of over 5 eV, but those between two metals on one substrate didn't: they were 0.44 eV off against 0.38, though 70% of those measured at 0.2 eV or more had the right sign. The works were compared with those of 62 pairs, mostly from liquid drops on ceramics or glass and then raised by 28% (the median by which the solid metals' calculated surface energies exceed their liquids' measured surface tensions), and were 0.76 J/m² too high on average, most of all on nitrides, SiC and diamond, and their differences were worse than predicting none (1.04 against 0.54 J/m²). The dipole is unchecked. Where two metals' barriers were calculated to differ by 0.65 eV or more, the measured difference was typically a third of that, so a ranking of metals is the calculation's, and may not hold in real contacts. The 25 electron barriers that were calculated at 0.6 eV or less, with 1.5 eV or more for holes, were 0.5 eV too low on average. About a fifth of the library was added after this comparison: most of its magnets, ordered alloys and semimetals, every crystal of over 24 atoms, and those with Pr, Nd or a noble gas. Eleven electron barriers with those metals, seven of them Cr's, were then 0.77 eV off, or 0.43 without Cr on BN, which was 2.2 eV too low. Three more were stopped unfinished.", "properties": {"electron barrier": {"bar": "missed, with an error in a change of substrate of 0.63 eV, against a bar of 0.40 and 1.31 for predicting no change", "least_change_taken_as_resolved": "0.65 eV"}, "hole barrier": {"bar": "missed, with an error in a change of substrate of 0.80 eV, against a bar of 0.40 and 1.71 for predicting no change", "least_change_taken_as_resolved": "0.8 eV"}}, "failed": {"a barrier's change between two metals on one substrate": "an error of 0.44 eV, against a bar of 0.40 and 0.38 for predicting no change", "work of separation": "an error in a change of 1.04 J/m², against a bar of 0.45 and 0.54 for predicting no change"}}, "warnings": ["Nothing tests how far the two crystals would react in time, or whether this interface could be grown. Other faces, endings or oxygen contents can give very different values."], "caution": "Some of these results are doubtful; see the notes after them.", "substrate": {"formula": "BeTe", "space_group": "F-43m", "lattice_lengths_A": [5.645, 5.645, 5.645], "face": "(110)", "cells_in_the_ending": 1, "outer_planes_before_relaxing": "BeTe, BeTe at 2.0 Å", "on_the_relaxed_bare_face": "each element's outermost atom lies at a depth of 0.0 Å for Te and 0.6 Å for Be", "hse06_gap_eV": 2.38, "r2scan_rvv10_gap_without_spin_orbit_coupling_eV": 2.3, "spin_orbit_coupling_included": true, "bare_ionisation_energy_eV": 5.42, "bare_electron_affinity_eV": 3.03}, "film": {"formula": "HfC", "space_group": "Fm-3m", "lattice_lengths_A": [4.632, 4.632, 4.632], "face": "(100)", "cells_in_the_ending": 1, "outer_planes_before_relaxing": "HfC, HfC at 2.3 Å", "on_the_relaxed_bare_face": "each element's outermost atom lies at a depth of 0.0 Å for C and 0.1 Å for Hf", "note": "The lattice lengths are the unstrained crystal's, and the bare levels the strained film's.", "bare_work_function_eV": 4.18}, "fit": "13 cells of HfC(100) on 6 of BeTe(110), with [05-1] along [001], in 135.2 Å² and 250 atoms; the film is strained by +1.4% and −4.4% in the plane and +0.7% along its normal", "values": {"electron_barrier_eV": 2.41, "hole_barrier_eV": -0.03, "work_of_separation_J_per_m2": 0.77, "shortest_distance_across_A": 1.71, "interface_dipole_eV": -1.27}, "standard_errors": {"electron_barrier_eV": 0.2, "hole_barrier_eV": 0.2, "interface_dipole_eV": 0.2}, "definitions": {"electron_barrier_eV": "The substrate's conduction edge less the Fermi level.", "hole_barrier_eV": "The Fermi level less the substrate's valence edge.", "work_of_separation_J_per_m2": "The energy to part the interface into two relaxed slabs, with the film still strained.", "shortest_distance_across_A": "The shortest distance between an atom of the substrate and one of the film.", "interface_dipole_eV": "How far joining raises the film's levels against the substrate's, from where a common vacuum level puts them.", "standard_errors": "Rough allowances for tied endings, a field in a slab, charge in r²SCAN's bands or a semimetal's gap on the k-mesh. They aren't statistical, and leave out the method's own error."}, "search": ["the learned potential PET-MAD, with D3's dispersion, relaxed 32 placings, and has a work of separation of 0.94 J/m² for this one", "BeTe ends, before relaxing and in one cell of its face, in BeTe, BeTe at 2.0 Å", "HfC ends, before relaxing and in one cell of its face, in HfC, HfC at 2.3 Å"], "other_endings": [], "bonding": "shortest distance across 1.71 Å (C–Be, the film's atom first); contacts within 1.17 times their covalent radii and 0.7 Å of both atoms' shortest: C–Be 3.7 per nm² at 1.71–1.73 Å, Hf–Te 4.4 per nm² at 3.02–3.47 Å", "structure": {"cell_A": [[0.0, 11.29, 0.0], [-11.975, 0.0, 0.0], [0.0, 0.0, 44.8]], "symbols": "Be Te Be Te Be Te Be Te Be Te Be Te Be Te Be Te Be Te Be Te Be Te Be Te Be Te Be Te Be Te Be Te Be Te Be Te Be Te Be Te Be Te Be Te Be Te Be Te Be Te Be Te Be Te Be Te Be Te Be Te Be Te Be Te Be Te Be Te Be Te Be Te Be Te Be Te Be Te Be Te Be Te Be Te Be Te Be Te Be Te Be Te Be Te Be Te Be Te Be Te Be Te Be Te Be Te Be Te Be Te Be Te Be Te Be Te Be Te Be Te Hf C Hf C Hf C Hf C Hf C Hf C Hf C Hf C Hf C Hf C Hf C Hf C Hf C Hf C Hf C Hf C Hf C Hf C Hf C Hf C Hf C Hf C Hf C Hf C Hf C Hf C Hf C Hf C Hf C Hf C Hf C Hf C Hf C Hf C Hf C Hf C Hf C Hf C Hf C Hf C Hf C Hf C Hf C Hf C Hf C Hf C Hf C Hf C Hf C Hf C Hf C Hf C Hf C Hf C Hf C Hf C Hf C Hf C Hf C Hf C Hf C Hf C Hf C Hf C Hf C", "substrate_atoms": 120, "positions_from_the_learned_potential_A": [[-5.98, 2.41, 7.89], [-7.98, 1.3, 7.25], [-7.98, 0.01, 9.33], [-5.98, 4.24, 9.41], [-5.99, 2.81, 11.4], [-7.98, 1.4, 11.38], [-7.98, 0.0, 13.37], [-5.99, 4.23, 13.37], [-5.99, 2.82, 15.37], [-7.98, 1.41, 15.37], [-7.98, 0.0, 17.36], [-5.99, 4.23, 17.36], [-5.99, 2.82, 19.36], [-7.98, 1.41, 19.36], [-7.98, 0.02, 21.39], [-6.0, 4.23, 21.34], [-5.97, 2.69, 23.26], [-7.97, 1.34, 23.4], [-7.8, 10.33, 26.47], [-6.05, 4.2, 25.29], [-5.98, 8.06, 7.89], [-7.98, 6.95, 7.25], [-7.98, 5.66, 9.33], [-5.98, 9.88, 9.41], [-5.99, 8.46, 11.4], [-7.98, 7.04, 11.38], [-7.98, 5.64, 13.37], [-5.99, 9.88, 13.37], [-5.99, 8.47, 15.37], [-7.98, 7.06, 15.37], [-7.98, 5.64, 17.36], [-5.99, 9.88, 17.36], [-5.99, 8.47, 19.36], [-7.98, 7.06, 19.36], [-7.99, 5.67, 21.4], [-5.99, 9.89, 21.29], [-6.01, 8.32, 23.13], [-7.98, 6.98, 23.43], [-8.12, 3.74, 26.5], [-6.0, 9.75, 25.17], [-1.99, 2.41, 7.89], [-3.99, 1.3, 7.25], [-3.99, 0.01, 9.33], [-1.99, 4.24, 9.41], [-1.99, 2.81, 11.4], [-3.99, 1.4, 11.38], [-3.99, 0.0, 13.37], [-2.0, 4.23, 13.37], [-2.0, 2.82, 15.37], [-3.99, 1.41, 15.37], [-3.99, 0.0, 17.36], [-2.0, 4.23, 17.36], [-2.0, 2.82, 19.36], [-3.99, 1.41, 19.36], [-3.99, 0.02, 21.4], [-2.0, 4.24, 21.33], [-2.01, 2.65, 23.2], [-4.0, 1.33, 23.42], [-4.3, 8.95, 26.51], [-2.0, 4.16, 25.23], [-1.99, 8.06, 7.89], [-3.99, 6.95, 7.25], [-3.99, 5.66, 9.33], [-1.99, 9.88, 9.41], [-1.99, 8.46, 11.4], [-3.99, 7.04, 11.38], [-3.99, 5.64, 13.37], [-2.0, 9.88, 13.37], [-2.0, 8.47, 15.37], [-3.99, 7.06, 15.37], [-3.99, 5.64, 17.36], [-2.0, 9.88, 17.36], [-2.0, 8.47, 19.36], [-3.99, 7.06, 19.36], [-4.01, 5.65, 21.37], [-2.0, 9.85, 21.35], [-2.08, 8.34, 23.29], [-4.03, 6.96, 23.39], [-3.95, 4.4, 26.49], [-2.14, 9.7, 25.35], [-9.97, 2.41, 7.89], [-11.97, 1.3, 7.25], [-11.97, 0.01, 9.33], [-9.98, 4.24, 9.41], [-9.98, 2.81, 11.4], [-11.97, 1.4, 11.38], [0.0, 0.0, 13.37], [-9.98, 4.23, 13.37], [-9.98, 2.82, 15.37], [-11.97, 1.41, 15.37], [-11.97, 0.0, 17.36], [-9.98, 4.23, 17.36], [-9.98, 2.82, 19.36], [0.0, 1.41, 19.36], [-0.01, 11.29, 21.38], [-9.97, 4.22, 21.34], [-10.0, 2.61, 23.19], [-0.04, 1.3, 23.37], [-0.04, 9.64, 26.52], [-10.16, 3.9, 25.31], [-9.97, 8.06, 7.89], [-11.97, 6.95, 7.25], [-11.97, 5.66, 9.33], [-9.98, 9.88, 9.41], [-9.98, 8.46, 11.4], [-11.97, 7.04, 11.38], [0.0, 5.64, 13.37], [-9.98, 9.88, 13.37], [-9.98, 8.47, 15.37], [-11.97, 7.06, 15.37], [-11.97, 5.64, 17.36], [-9.98, 9.88, 17.36], [-9.98, 8.47, 19.36], [0.0, 7.06, 19.36], [-11.96, 5.61, 21.35], [-9.98, 9.87, 21.35], [-9.85, 8.43, 23.34], [-11.94, 7.07, 23.36], [-0.0, 5.39, 25.03], [-9.98, 10.02, 25.29], [-0.5, 0.51, 37.47], [-2.81, 0.08, 37.55], [-2.8, 0.08, 35.19], [-0.51, 0.51, 35.25], [-0.5, 0.51, 32.91], [-2.81, 0.08, 32.91], [-2.81, 0.07, 30.61], [-0.51, 0.51, 30.57], [-0.52, 0.55, 28.37], [-2.82, 0.1, 28.31], [-1.43, 4.86, 37.47], [-3.73, 4.42, 37.55], [-3.73, 4.42, 35.19], [-1.43, 4.86, 35.25], [-1.42, 4.85, 32.91], [-3.73, 4.42, 32.91], [-3.72, 4.42, 30.61], [-1.44, 4.85, 30.56], [-1.39, 4.86, 28.25], [-3.76, 4.43, 28.19], [-3.27, 2.25, 37.47], [-5.57, 1.82, 37.55], [-5.57, 1.82, 35.19], [-3.27, 2.25, 35.25], [-3.27, 2.25, 32.91], [-5.57, 1.82, 32.91], [-5.57, 1.82, 30.6], [-3.27, 2.26, 30.56], [-3.25, 2.22, 28.35], [-5.57, 1.81, 28.3], [-2.35, 9.2, 37.47], [-4.65, 8.76, 37.55], [-4.65, 8.76, 35.19], [-2.35, 9.2, 35.25], [-2.35, 9.2, 32.91], [-4.65, 8.76, 32.91], [-4.64, 8.77, 30.6], [-2.34, 9.2, 30.57], [-2.31, 9.19, 28.3], [-4.59, 8.77, 28.19], [-4.19, 6.59, 37.47], [-6.49, 6.16, 37.55], [-6.49, 6.16, 35.19], [-4.19, 6.59, 35.25], [-4.19, 6.59, 32.91], [-6.49, 6.16, 32.91], [-6.49, 6.16, 30.6], [-4.19, 6.59, 30.56], [-4.18, 6.6, 28.38], [-6.49, 6.18, 28.3], [-6.03, 3.99, 37.47], [-8.33, 3.55, 37.55], [-8.33, 3.55, 35.19], [-6.03, 3.99, 35.25], [-6.03, 3.99, 32.91], [-8.33, 3.55, 32.91], [-8.34, 3.56, 30.61], [-6.03, 3.99, 30.57], [-6.03, 3.99, 28.29], [-8.3, 3.56, 28.19], [-7.87, 1.38, 37.47], [-10.18, 0.95, 37.55], [-10.17, 0.95, 35.19], [-7.87, 1.38, 35.25], [-7.87, 1.38, 32.91], [-10.18, 0.95, 32.91], [-10.18, 0.95, 30.6], [-7.88, 1.38, 30.55], [-7.88, 1.38, 28.36], [-10.18, 0.96, 28.3], [-5.11, 10.93, 37.47], [-7.41, 10.5, 37.55], [-7.41, 10.5, 35.19], [-5.11, 10.93, 35.25], [-5.11, 10.93, 32.91], [-7.41, 10.5, 32.91], [-7.42, 10.49, 30.6], [-5.12, 10.92, 30.54], [-5.09, 10.99, 28.31], [-7.47, 10.51, 28.16], [-6.95, 8.33, 37.47], [-9.25, 7.89, 37.55], [-9.25, 7.9, 35.19], [-6.95, 8.33, 35.25], [-6.95, 8.33, 32.91], [-9.25, 7.9, 32.91], [-9.25, 7.91, 30.61], [-6.94, 8.34, 30.54], [-6.97, 8.29, 28.29], [-9.24, 7.88, 28.3], [-8.79, 5.72, 37.47], [-11.1, 5.29, 37.55], [-11.09, 5.29, 35.19], [-8.8, 5.72, 35.25], [-8.79, 5.72, 32.91], [-11.1, 5.29, 32.91], [-11.1, 5.27, 30.61], [-8.8, 5.72, 30.56], [-8.81, 5.76, 28.36], [-11.12, 5.3, 28.28], [-10.64, 3.12, 37.47], [-0.96, 2.68, 37.55], [-0.96, 2.68, 35.19], [-10.64, 3.12, 35.25], [-10.64, 3.12, 32.91], [-0.96, 2.68, 32.91], [-0.96, 2.7, 30.61], [-10.62, 3.12, 30.56], [-10.67, 3.1, 28.24], [-0.95, 2.67, 28.31], [-9.72, 10.07, 37.47], [-0.04, 9.63, 37.55], [-0.04, 9.63, 35.19], [-9.72, 10.07, 35.25], [-9.71, 10.07, 32.91], [-0.04, 9.63, 32.91], [-0.04, 9.63, 30.62], [-9.72, 10.07, 30.57], [-9.75, 10.06, 28.29], [-0.04, 9.63, 28.23], [-11.56, 7.46, 37.47], [-1.89, 7.03, 37.55], [-1.88, 7.03, 35.19], [-11.56, 7.46, 35.25], [-11.56, 7.46, 32.91], [-1.88, 7.03, 32.91], [-1.88, 7.02, 30.6], [-11.56, 7.46, 30.57], [-11.55, 7.42, 28.37], [-1.88, 7.01, 28.3]], "relaxed_positions_A": [[-5.98, 2.41, 7.89], [-7.98, 1.3, 7.25], [-7.98, 0.01, 9.33], [-5.98, 4.24, 9.41], [-5.99, 2.81, 11.4], [-7.98, 1.4, 11.38], [-7.98, 0.0, 13.37], [-5.99, 4.23, 13.37], [-5.99, 2.82, 15.37], [-7.98, 1.41, 15.37], [-7.98, 0.0, 17.36], [-5.99, 4.23, 17.36], [-5.99, 2.82, 19.36], [-7.98, 1.41, 19.36], [-7.98, 0.01, 21.38], [-6.0, 4.23, 21.35], [-5.97, 2.72, 23.29], [-7.98, 1.37, 23.38], [-7.79, 10.31, 26.49], [-6.05, 4.27, 25.26], [-5.98, 8.06, 7.89], [-7.98, 6.95, 7.25], [-7.98, 5.66, 9.33], [-5.98, 9.88, 9.41], [-5.99, 8.46, 11.4], [-7.98, 7.04, 11.38], [-7.98, 5.64, 13.37], [-5.99, 9.88, 13.37], [-5.99, 8.47, 15.37], [-7.98, 7.06, 15.37], [-7.98, 5.64, 17.36], [-5.99, 9.88, 17.36], [-5.99, 8.47, 19.36], [-7.98, 7.06, 19.36], [-7.98, 5.68, 21.4], [-5.99, 9.89, 21.3], [-6.02, 8.34, 23.16], [-7.98, 7.0, 23.44], [-8.1, 3.77, 26.51], [-5.98, 9.84, 25.16], [-1.99, 2.41, 7.89], [-3.99, 1.3, 7.25], [-3.99, 0.01, 9.33], [-1.99, 4.24, 9.41], [-1.99, 2.81, 11.4], [-3.99, 1.4, 11.38], [-3.99, 0.0, 13.37], [-2.0, 4.23, 13.37], [-2.0, 2.82, 15.37], [-3.99, 1.41, 15.37], [-3.99, 0.0, 17.36], [-2.0, 4.23, 17.36], [-2.0, 2.82, 19.36], [-3.99, 1.41, 19.36], [-3.99, 0.02, 21.39], [-2.0, 4.24, 21.33], [-2.01, 2.67, 23.21], [-4.0, 1.35, 23.42], [-4.3, 9.01, 26.5], [-2.02, 4.22, 25.21], [-1.99, 8.06, 7.89], [-3.99, 6.95, 7.25], [-3.99, 5.66, 9.33], [-1.99, 9.88, 9.41], [-1.99, 8.46, 11.4], [-3.99, 7.04, 11.38], [-3.99, 5.64, 13.37], [-2.0, 9.88, 13.37], [-2.0, 8.47, 15.37], [-3.99, 7.06, 15.37], [-3.99, 5.64, 17.36], [-2.0, 9.88, 17.36], [-2.0, 8.47, 19.36], [-3.99, 7.06, 19.36], [-4.0, 5.64, 21.38], [-2.0, 9.86, 21.36], [-2.06, 8.36, 23.3], [-4.03, 7.0, 23.37], [-3.95, 4.39, 26.51], [-2.13, 9.76, 25.32], [-9.97, 2.41, 7.89], [-11.97, 1.3, 7.25], [-11.97, 0.01, 9.33], [-9.98, 4.24, 9.41], [-9.98, 2.81, 11.4], [-11.97, 1.4, 11.38], [0.0, 0.0, 13.37], [-9.98, 4.23, 13.37], [-9.98, 2.82, 15.37], [-11.97, 1.41, 15.37], [-11.97, 0.0, 17.36], [-9.98, 4.23, 17.36], [-9.98, 2.82, 19.36], [0.0, 1.41, 19.36], [-0.01, 11.28, 21.37], [-9.97, 4.23, 21.34], [-10.0, 2.66, 23.2], [-0.02, 1.33, 23.35], [-0.04, 9.67, 26.53], [-10.12, 3.94, 25.3], [-9.97, 8.06, 7.89], [-11.97, 6.95, 7.25], [-11.97, 5.66, 9.33], [-9.98, 9.88, 9.41], [-9.98, 8.46, 11.4], [-11.97, 7.04, 11.38], [0.0, 5.64, 13.37], [-9.98, 9.88, 13.37], [-9.98, 8.47, 15.37], [-11.97, 7.06, 15.37], [-11.97, 5.64, 17.36], [-9.98, 9.88, 17.36], [-9.98, 8.47, 19.36], [0.0, 7.06, 19.36], [-11.96, 5.62, 21.35], [-9.98, 9.87, 21.35], [-9.88, 8.44, 23.34], [-11.94, 7.07, 23.38], [0.02, 5.41, 25.09], [-9.98, 10.07, 25.26], [-0.51, 0.54, 37.48], [-2.81, 0.1, 37.57], [-2.81, 0.1, 35.21], [-0.51, 0.54, 35.27], [-0.51, 0.53, 32.92], [-2.81, 0.1, 32.92], [-2.81, 0.09, 30.61], [-0.51, 0.53, 30.58], [-0.52, 0.57, 28.37], [-2.82, 0.12, 28.32], [-1.43, 4.88, 37.48], [-3.73, 4.44, 37.57], [-3.73, 4.44, 35.21], [-1.43, 4.88, 35.27], [-1.43, 4.88, 32.92], [-3.73, 4.44, 32.92], [-3.73, 4.44, 30.61], [-1.43, 4.87, 30.57], [-1.41, 4.88, 28.25], [-3.75, 4.45, 28.2], [-3.27, 2.27, 37.48], [-5.57, 1.84, 37.57], [-5.57, 1.84, 35.21], [-3.27, 2.27, 35.27], [-3.27, 2.27, 32.92], [-5.57, 1.84, 32.92], [-5.57, 1.85, 30.61], [-3.27, 2.28, 30.57], [-3.25, 2.24, 28.35], [-5.57, 1.82, 28.3], [-2.35, 9.22, 37.48], [-4.65, 8.79, 37.57], [-4.65, 8.79, 35.21], [-2.35, 9.22, 35.27], [-2.35, 9.22, 32.92], [-4.65, 8.79, 32.92], [-4.65, 8.8, 30.61], [-2.34, 9.22, 30.59], [-2.31, 9.21, 28.29], [-4.6, 8.79, 28.18], [-4.19, 6.61, 37.48], [-6.49, 6.18, 37.57], [-6.49, 6.18, 35.21], [-4.19, 6.61, 35.27], [-4.19, 6.61, 32.92], [-6.49, 6.18, 32.92], [-6.49, 6.17, 30.61], [-4.19, 6.61, 30.55], [-4.18, 6.62, 28.37], [-6.49, 6.2, 28.31], [-6.03, 4.01, 37.48], [-8.34, 3.58, 37.57], [-8.33, 3.58, 35.21], [-6.04, 4.01, 35.27], [-6.03, 4.01, 32.92], [-8.34, 3.58, 32.92], [-8.34, 3.58, 30.61], [-6.03, 4.01, 30.58], [-6.03, 4.01, 28.28], [-8.31, 3.58, 28.2], [-7.88, 1.4, 37.48], [-10.18, 0.97, 37.57], [-10.18, 0.97, 35.21], [-7.88, 1.4, 35.27], [-7.88, 1.4, 32.92], [-10.18, 0.97, 32.92], [-10.18, 0.97, 30.6], [-7.88, 1.4, 30.55], [-7.88, 1.4, 28.36], [-10.19, 0.98, 28.31], [-5.11, 10.96, 37.48], [-7.42, 10.52, 37.57], [-7.41, 10.52, 35.21], [-5.11, 10.96, 35.27], [-5.11, 10.96, 32.92], [-7.41, 10.52, 32.92], [-7.42, 10.51, 30.6], [-5.12, 10.94, 30.55], [-5.1, 11.0, 28.31], [-7.47, 10.53, 28.18], [-6.96, 8.35, 37.48], [-9.26, 7.92, 37.57], [-9.26, 7.92, 35.21], [-6.96, 8.35, 35.27], [-6.95, 8.35, 32.92], [-9.26, 7.92, 32.92], [-9.26, 7.93, 30.61], [-6.95, 8.36, 30.55], [-6.96, 8.32, 28.3], [-9.25, 7.9, 28.3], [-8.8, 5.75, 37.48], [-11.1, 5.31, 37.57], [-11.1, 5.31, 35.21], [-8.8, 5.75, 35.27], [-8.8, 5.75, 32.92], [-11.1, 5.31, 32.92], [-11.1, 5.29, 30.61], [-8.8, 5.74, 30.57], [-8.81, 5.78, 28.36], [-11.12, 5.32, 28.28], [-10.64, 3.14, 37.48], [-0.97, 2.71, 37.57], [-0.97, 2.71, 35.21], [-10.64, 3.14, 35.27], [-10.64, 3.14, 32.92], [-0.97, 2.71, 32.92], [-0.96, 2.72, 30.61], [-10.63, 3.15, 30.58], [-10.66, 3.13, 28.23], [-0.95, 2.69, 28.31], [-9.72, 10.09, 37.48], [-0.05, 9.65, 37.57], [-0.04, 9.65, 35.21], [-9.72, 10.09, 35.27], [-9.72, 10.09, 32.92], [-0.05, 9.65, 32.92], [-0.05, 9.65, 30.62], [-9.72, 10.09, 30.58], [-9.76, 10.09, 28.28], [-0.04, 9.65, 28.23], [-11.56, 7.48, 37.48], [-1.89, 7.05, 37.57], [-1.89, 7.05, 35.21], [-11.56, 7.48, 35.27], [-11.56, 7.48, 32.92], [-1.89, 7.05, 32.92], [-1.88, 7.05, 30.6], [-11.56, 7.49, 30.57], [-11.55, 7.45, 28.37], [-1.87, 7.03, 28.31]], "largest_force_eV_per_A": 0.013}, "notes_on_the_results": {"known_limit": "Against measurements of liquid metals on crystals with a gap, this method's works of separation did worse than predicting no change. They are those of ideal, clean faces, and can be many times the measured ones, above all on diamond, SiC and nitrides. Our DFT code often warns that a k-mesh, which is shifted off Γ, lacks the crystal's symmetry. For 107 bulk crystals with that warning, the HSE06 gaps were within 0.1 eV of VASP's. Its effect on the slabs is untested. ", "warnings": ["The Fermi level has reached r²SCAN's own valence band, whose carriers hold it back, so the barriers are less sure. The edges are read just behind the relaxed atoms.", "A negative barrier's size isn't reliable, since the edges were corrected after the charge had settled, and the k-mesh misses the band's extremum. It means that there is little or no barrier, and that the other is about the gap.", "The joined cell has rearranged, moving an atom of Be in BeTe by 2.6 Å, and another search could end elsewhere."]}, "run_times": ["structure search with the learned potential PET-MAD and D3 (250 atoms): 489 s on 16 vCPUs (AMD EPYC).", "r²SCAN+rVV10 potentials and edges of a bulk crystal in our DFT code (2 atoms): 4 s on 16 vCPUs (AMD EPYC).", "HSE06 band edges of a bulk crystal in our DFT code (2 atoms): 6 s on 16 vCPUs (Intel Xeon).", "r²SCAN+rVV10 relaxation of a slab in our DFT code, 3 runs (120 to 250 atoms): 84 to 1,751 s each on 16 vCPUs (Intel Xeon).", "r²SCAN+rVV10 single point of a slab in our DFT code (250 atoms): 647 s on 60 vCPUs (Intel Xeon).", "r²SCAN+rVV10 single point of a slab in our DFT code, 2 runs (120 to 130 atoms): 234 to 395 s each on 16 vCPUs (Intel Xeon)."]}